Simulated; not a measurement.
{"reaction": "Co(acac)2 + HCOOH → Co(HCOO)(acac) + Hacac", "what": "Protolysis in the gas: the HCOO of HCOOH takes the place of acac on Co, and that leaves with its H.", "abbreviations": {"Hacac": "acetylacetone (enol), C5H8O2", "acac": "acetylacetonate, C5H7O2", "HCOO": "formate"}, "about": "One reaction of two uncharged molecules in the gas. The first is a precursor for atomic layer or chemical vapour deposition, a fragment of one or the product of its earlier exchanges, and the other a co-reactant, etchant, by-product or radical that it may meet. Such reactions run where doses overlap, and are only analogues of those on a surface. The reaction was listed by rule, so the same pair may react faster in another way, and its molecules may never have been made. Each is taken as a monomer, though some, such as BH3 and many of Al's, dimerise. Formulas show which atoms are joined, and no multiple bonds.", "method": {"program": "PySCF 2.15.1, in Gaussian basis sets with density fitting. Elements beyond Kr have scalar-relativistic core potentials, and lighter ones no relativity.", "search": "The learned potential OrbMol-v2 searched each molecule's shapes, conformers and spins. It sought the path from random guesses with the bonds half made, and by drawing the free molecules together, and followed each saddle down on both sides. Isomers of one complex are taken to interconvert freely.", "structures": "The lowest few forms of each molecule and the lowest path's saddles were relaxed in ωB97X-D3(BJ), in def2-TZVP with def2-SVP on C and H. So were that path's intermediates, and the reactants' complex and the deepest one where the potential binds them by over 34 kJ/mol, in one whole spin. That functional also gave the harmonic vibrations (by finite differences), the dipoles, the Mayer bond orders and the Hirshfeld charges, whose free atoms are spherical, spin-restricted Hartree–Fock ones.", "energies": "Single points on those structures in def2-TZVPD, with no counterpoise correction. ωB97M-V is the main method, and each molecule has the spin that is lowest in it. Open shells are unrestricted, and so is a singlet saddle, pair's complex or molecule with a partly filled d shell, where ωB97X-D3(BJ) finds that lower. Those states were tested for stability only in that functional, from which the others start. The d⁰ molecules of Cr, Ru and Os were tested too, unless a doubt says otherwise, but are taken as open shells only where all four functionals prefer that by 8 kJ/mol or more, since exact exchange favours it. Other singlet molecules are restricted and untested. r²SCAN has no exact exchange, and usually puts barriers too low. Spin–orbit coupling is left out, but for the levels of free O, OH and halogen atoms, which are from separate first-order PBE0 runs in our DFT code.", "thermal_terms": "Ideal gases at 1 bar, of rigid rotors with unscaled harmonic vibrations, each in one conformer. The entropy of modes under about 100 cm⁻¹ is damped by Grimme's formula. All the methods share these terms.", "rates": "Transition-state theory from the free reactants over each saddle, with Eckart's tunnelling. That is in series with their meeting, as hard spheres 5 Å across, and with the products' parting, by detailed balance with such a meeting (or for a single product, with its falling apart at kT/h). They're forward rates, in the limit of high pressure, with any complex in a steady state. An error of 10 kJ/mol changes one eightfold at 300 °C. The shared entropies' error can be tenfold too, and isn't in the spread."}, "known_errors": ["Against measurements on small molecules, ωB97M-V missed three of our five marks. Its reaction enthalpies are off by 7 kJ/mol on average (8%) in 27 cases with no transition metal, which passed, and by 20 (24%) in 14 with one, which missed. Its 16 rates of abstraction are off threefold on average, which passed. Its 12 other rates are off twentyfold, and their changes between like cases by 106%, which missed. The worst are its only two of transition metals: Ti(NMe2)4 with NH3 is ten million times too slow, for no known reason, and Fe(CO)4 with H2, which changes spin, 20,000 times too fast. Its 20 activation energies are off by 7 kJ/mol (42%), which missed. In that order CCSD(T), which lacks that Ti case, is off by 6%, 16%, elevenfold, eightfold and 21%. Four more cases have no calculated rate. Nearly all the rates are of silanes and germanes, and none is of Mo, W, Ru, Rh or Ir, nor of an exchange between centres, a silylation, an addition to an oxo or a transfer of O.", "In 47 random cases with a rate, most of them small, a separate search from other random starts gave one over ten times higher in 1 (2%), by 300,000 times, and over ten times lower in 2.", "DFT refines only the potential's lowest saddle for a stage, unless that fails. "], "molecules": {"Co(acac)2": {"spin": "quartet", "reacting_bonds": ["Co–O 1.95 Å, order 0.48; summed over that group's 2 donor atoms, 0.97"], "charges_e": ["Co +0.43"], "dipole_D": 0.01, "symmetry_number": 4}, "HCOOH": {"spin": "singlet", "reacting_bonds": ["H–O 0.97 Å, order 0.95"], "dipole_D": 1.52, "symmetry_number": 1}, "Co(HCOO)(acac)": {"spin": "quartet", "reacting_bonds": ["Co–O 2.06 Å, order 0.47; summed over that group's 2 donor atoms, 0.93"], "charges_e": ["Co +0.47"], "dipole_D": 3.56, "symmetry_number": 2}, "Hacac": {"spin": "singlet", "reacting_bonds": ["H–O 1.01 Å, order 0.86"], "dipole_D": 3.23, "symmetry_number": 1}}, "reaction_enthalpy_at_298_K_kJ_mol": {"ωB97M-V": 35.3, "PW6B95-D3(BJ)": 36.1, "PBE0-D3(BJ)": 36.0, "r²SCAN-D4": 39.0, "range": "3.7 kJ/mol, 10% of their mean size", "signs": "agree"}, "of_which_zero_point_kJ_mol": 0.3, "reaction_entropy_at_298_K_J_mol_K": 19.8, "ωB97M-V_reaction_free_energy_at_1_bar_kJ_mol": {"100 °C": 27.8, "200 °C": 25.6, "300 °C": 23.4, "400 °C": 21.2}, "paths": [{"whole_spin": "quartet", "tries": 176, "path": "The lowest found. A lower one may exist.", "stages": [{"saddle_between": "the reactants' complex and the products' complex, by descents on the potential, whose saddle is like this one", "imaginary_mode_cm-1": "30i", "enthalpy_over_the_free_reactants_at_298_K_kJ_mol": {"ωB97M-V": -11.2, "PW6B95-D3(BJ)": -7.7, "PBE0-D3(BJ)": -9.5, "r²SCAN-D4": -10.9, "range": "3.5 kJ/mol, 36% of their mean size", "signs": "agree"}, "of_which_zero_point_kJ_mol": 2.5, "entropy_at_298_K_J_mol_K": -163.3, "parting": ["Co–O 2.01 Å, order 0.35", "H–O 1.63 Å, order 0.12"], "forming": ["Co–O 1.95 Å, order 0.53; summed over that group's 2 donor atoms, 0.64", "H–O 1.00 Å, order 0.86"], "charge_on_the_first_reactants_atoms_e": 0.19, "spin_on_them": 2.92, "structure_Å": "Co 0.00 0.00 0.00; C -0.66 -1.30 -3.92; H 0.15 -0.89 -4.56; H -1.07 -2.19 -4.41; H -1.43 -0.52 -3.83; C -0.07 -1.58 -2.56; O 0.30 -0.59 -1.89; C 0.02 -2.94 -2.13; H -0.55 -3.67 -2.70; C 0.81 -3.46 -1.11; C 0.72 -4.92 -0.76; H 0.44 -5.00 0.30; H -0.01 -5.45 -1.38; H 1.71 -5.38 -0.87; O 1.71 -2.85 -0.39; C -4.01 1.27 0.56; H -4.29 1.36 -0.50; H -4.85 0.85 1.13; H -3.78 2.28 0.93; C -2.76 0.42 0.65; O -1.76 0.85 -0.01; C -2.78 -0.75 1.44; H -3.71 -1.00 1.94; C -1.70 -1.64 1.61; C -1.89 -2.88 2.46; H -2.89 -2.94 2.90; H -1.13 -2.89 3.25; H -1.72 -3.76 1.83; O -0.54 -1.51 1.11; O 1.45 1.21 0.47; C 2.57 0.65 0.23; H 3.47 1.28 0.40; O 2.72 -0.51 -0.17; H 1.90 -1.87 -0.50"}], "lowest_complexes_found": [{"what": "the reactants' complex", "enthalpy_over_the_free_reactants_at_298_K_kJ_mol": {"ωB97M-V": -51.9, "PW6B95-D3(BJ)": -44.7, "PBE0-D3(BJ)": -48.0, "r²SCAN-D4": -50.1, "range": "7.2 kJ/mol, 15% of their mean size", "signs": "agree"}, "entropy_at_298_K_J_mol_K": -151.6, "parting": ["Co–O 1.99 Å, order 0.45; summed over that group's 2 donor atoms, 0.70", "H–O 1.03 Å, order 0.84"], "forming": ["Co–O 2.14 Å, order 0.29", "H–O 1.49 Å, order 0.19"], "charge_on_the_first_reactants_atoms_e": -0.03, "spin_on_them": 2.96}]}], "rates": {"°C": [100, 200, 300, 400], "log10_rate_constant_cm3_per_molecule_and_s": {"ωB97M-V": [-13.8, -13.7, -13.8, -13.9], "PW6B95-D3(BJ)": [-14.1, -14.1, -14.1, -14.2], "PBE0-D3(BJ)": [-13.9, -13.9, -14.0, -14.0], "r²SCAN-D4": [-14.1, -13.8, -13.9, -13.9], "range": [0.3, 0.4, 0.3, 0.3]}, "ωB97M-V_log10_chance_per_collision": [-4.3, -4.3, -4.5, -4.6], "ωB97M-V_limited_at_300_°C_by": "a saddle", "ωB97M-V_tunnelling_factor_at_the_highest_saddle": [1.0, 1.0, 1.0, 1.0]}, "doubts": ["Some of these results are doubtful; see the notes after them."], "notes_on_the_results": {"doubts": ["Its highest saddle lies below the free reactants in electronic energy, where transition-state theory overstates the rate. No barrier was sought on the way into the complex before it."]}, "run_times": ["search over shapes, conformers and spins, with the learned potential OrbMol-v2 (29 atoms): 114 s on 16 vCPUs (Intel Xeon).", "ωB97X-D3(BJ) relaxations and vibrations, and single points in four functionals, in PySCF (29 atoms): 11,269 s on 16 vCPUs (Intel Xeon).", "search over shapes, conformers and spins, with the learned potential OrbMol-v2, 3 runs (5 to 19 atoms): 21 to 93 s each on 4 vCPUs (AMD EPYC, Intel Xeon).", "ωB97X-D3(BJ) relaxations and vibrations, and single points in four functionals, in PySCF (5 atoms): 63 s on 4 vCPUs (AMD EPYC).", "ωB97X-D3(BJ) relaxations and vibrations, and single points in four functionals, in PySCF, 2 runs (15 to 19 atoms): 399 to 6,094 s each on 8 vCPUs (AMD EPYC).", "search for a reaction's path, with the learned potential OrbMol-v2, 2 runs (34 atoms): 1,847 to 3,288 s each on 16 vCPUs (AMD EPYC).", "ωB97X-D3(BJ) saddle search and vibrations, and single points in four functionals, in PySCF (34 atoms): 12,636 s on 32 vCPUs (AMD EPYC).", "ωB97X-D3(BJ) relaxation of a complex, its vibrations, and single points in four functionals, in PySCF (34 atoms): 11,823 s on 32 vCPUs (AMD EPYC)."]}